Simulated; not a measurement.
{"material": "P4mm PbTiO₃(100) on P-3m1 Pr₂O₂Se(01-11)", "family": "junctions of semiconductors and insulators", "design": {"substrate": "Pr2O2Se", "film": "PbTiO3", "fit": 1}, "method": "One abrupt interface between two stoichiometric slabs in vacuum, at 0 K, with the film strained to the substrate. Indices are on the axes of each space group's standard setting. Each crystal was relaxed beforehand in r²SCAN+rVV10 in VASP. The learned potential PET-MAD ranked its faces and endings, and with D3 chose the arrangement, and but for magnetic metals and some other magnets set the film's thinning and inner displacements and each slab's far face, which DFT holds as they are. r²SCAN+rVV10 in our DFT code (PAW, 480 eV, dipole correction) relaxed up to 6 Å on each side of the interface, and the same atoms of each slab alone, for up to three pairs of endings. The values are those of the pair with the highest work of separation less the cost of its two cuts, which is the potential's less what the bare slabs gain in DFT. Band edges are those of the unstrained bulk crystals in HSE06, plus any spin–orbit shift from r²SCAN in VASP, lined up by the atoms' potentials in each slab's middle, and followed to the interface along any field there.", "check_against_measurements": {"summary": "The valence offsets were compared with published measurements on 103 pairs, whatever face was measured, and the conduction offsets on 40, many of them derived from measured gaps. They were 0.91 and 0.93 eV off (root mean square). Half of the valence offsets were within 0.38 eV, but 19 missed by over 1 eV, and the worst by 3.9 eV. Sorted afterwards, those with a face that is said to be made neutral by a partly filled plane, or with a warning of a field, did no better than predicting no change, and those with a gap of over 6 eV were about 1.2 eV off. The work and the dipole are unchecked. About a fifth of the library was added after this comparison: most of its magnets, ordered alloys and semimetals, every crystal of over 24 atoms, and those with Pr, Nd or a noble gas.", "properties": {"valence offset": {"bar": "missed, with a mean error in a change of 0.92 eV, against a bar of 0.35 and 1.76 for predicting no change", "least_change_taken_as_resolved": "0.95 eV"}, "conduction offset": {"bar": "missed, with a mean error in a change of 0.70 eV, against a bar of 0.35 and 1.42 for predicting no change", "least_change_taken_as_resolved": "0.95 eV"}}}, "warnings": ["The 4f electrons of Pr are held in the core, as for a trivalent atom, by pslibrary's PAW files with an added f projector that was set by agreement with VASP.", "In real Pr₂O₂Se, 4f levels can lie inside this gap, which may then be narrower, and neither code has them.", "Nothing tests how far the two crystals would react in time, or whether this interface could be grown. Other faces, endings or oxygen contents can give very different values."], "substrate": {"formula": "Pr2O2Se", "space_group": "P-3m1", "lattice_lengths_A": [4.028, 4.028, 7.082], "face": "(01-11)", "cells_in_the_ending": 1, "outer_planes_before_relaxing": "O, Pr₂Se at 0.9 Å, O at 1.8 Å", "on_the_relaxed_bare_face": "each element's outermost atom lies at a depth of 0.0 Å for O, 0.5 Å for Se and 0.6 Å for Pr", "hse06_gap_eV": 3.0, "r2scan_rvv10_gap_without_spin_orbit_coupling_eV": 2.47, "spin_orbit_coupling_included": true, "bare_ionisation_energy_eV": 5.22, "bare_electron_affinity_eV": 2.21}, "film": {"formula": "PbTiO3", "space_group": "P4mm", "lattice_lengths_A": [3.895, 3.895, 4.133], "face": "(100)", "cells_in_the_ending": 1, "outer_planes_before_relaxing": "TiO₂, PbO at 1.9 Å", "on_the_relaxed_bare_face": "each element's outermost atom lies at a depth of 0.0 Å for O, 0.2 Å for Ti and 1.7 Å for Pb", "note": "The lattice lengths are the unstrained crystal's, and the bare levels the strained film's.", "hse06_gap_eV": 2.86, "r2scan_rvv10_gap_without_spin_orbit_coupling_eV": 2.0, "spin_orbit_coupling_included": true, "bare_ionisation_energy_eV": 6.25, "bare_electron_affinity_eV": 3.4}, "fit": "4 cells of PbTiO₃(100) on 2 of Pr₂O₂Se(01-11), with [001] along [2-1-10], in 63.6 Å² and 160 atoms; the film is strained by +1.3% and −2.5% in the plane and +0.5% along its normal", "values": {"valence_offset_eV": -0.73, "conduction_offset_eV": -0.87, "work_of_separation_J_per_m2": 1.51, "shortest_distance_across_A": 1.96, "interface_dipole_eV": 0.31, "alignment": "staggered (type II), with the lower conduction edge in PbTiO₃ and the higher valence edge in Pr₂O₂Se"}, "standard_errors": {}, "definitions": {"valence_offset_eV": "The film's valence edge less the substrate's.", "conduction_offset_eV": "The film's conduction edge less the substrate's.", "work_of_separation_J_per_m2": "The energy to part the interface into two relaxed slabs, with the film still strained.", "shortest_distance_across_A": "The shortest distance between an atom of the substrate and one of the film.", "interface_dipole_eV": "How far joining raises the film's levels against the substrate's, from where a common vacuum level puts them."}, "search": ["the learned potential PET-MAD, with D3's dispersion, relaxed 32 placings of 2 pairs of endings, and has a work of separation of 1.51 J/m² for this one", "Pr₂O₂Se ends, before relaxing and in one cell of its face, in O, Pr₂Se at 0.9 Å, O at 1.8 Å", "PbTiO₃ ends, before relaxing and in one cell of its face, in TiO₂, PbO at 1.9 Å", "the potential has no spin, and was given La in place of Pr"], "other_endings": ["in the same DFT with PbTiO₃ ending in PbO, TiO₂ at 1.9 Å, which ranks 0.82 J/m² behind: valence offset −0.27 eV, conduction offset −0.41 eV, dipole −0.31 eV and work of separation 0.70 J/m², with a bare ionisation energy of 5.17 eV for PbTiO₃ and Pb–O nearest across (its joined cell's furthest atom, of Pb, moved 0.31 Å)"], "bonding": "shortest distance across 1.96 Å (Ti–O, the film's atom first); contacts within 1.17 times their covalent radii and 0.7 Å of both atoms' shortest: Ti–O 3.1 per nm² at 1.96 Å, O–Pr 9.4 per nm² at 2.52–3.01 Å, Ti–Se 3.1 per nm² at 2.80–2.81 Å", "structure": {"cell_A": [[4.028, 0.0, 0.0], [0.0, 15.789, 0.0], [0.0, 0.0, 50.4]], "symbols": "O Pr Se Pr O O Pr Se Pr O O Pr Se Pr O O Pr Se Pr O O Pr Se Pr O O Pr Se Pr O O Pr Se Pr O O Pr Se Pr O O Pr Se Pr O O Pr Se Pr O O Pr Se Pr O O Pr Se Pr O Pb O Ti O O Pb O Ti O O Pb O Ti O O Pb O Ti O O Pb O Ti O O Pb O Ti O O Pb O Ti O O Pb O Ti O O Pb O Ti O O Pb O Ti O O Pb O Ti O O Pb O Ti O O Pb O Ti O O Pb O Ti O O Pb O Ti O O Pb O Ti O O Pb O Ti O O Pb O Ti O O Pb O Ti O O Pb O Ti O O", "substrate_atoms": 60, "positions_from_the_learned_potential_A": [[4.03, 3.28, 6.92], [2.01, 2.22, 7.47], [2.01, 7.69, 7.43], [4.03, 5.37, 7.86], [2.01, 4.35, 8.64], [2.01, 1.7, 9.83], [4.02, 0.62, 10.6], [4.03, 6.19, 10.78], [2.01, 3.83, 10.96], [0.0, 2.76, 11.72], [4.03, 0.14, 13.02], [0.0, 6.97, 13.79], [2.01, 4.63, 13.93], [4.03, 2.28, 14.07], [2.01, 1.22, 14.85], [4.03, 6.49, 16.15], [2.01, 5.43, 16.92], [0.0, 3.08, 17.06], [2.01, 0.74, 17.2], [2.01, 7.57, 17.98], [1.95, 4.99, 19.3], [3.96, 3.91, 20.1], [2.02, 1.56, 20.23], [1.93, 7.11, 20.37], [3.91, 6.04, 21.18], [3.84, 3.44, 22.44], [1.96, 2.35, 23.23], [0.24, 0.02, 23.33], [3.68, 5.6, 23.61], [1.6, 4.49, 24.14], [2.01, 11.18, 6.92], [4.02, 10.11, 7.47], [4.03, 15.58, 7.43], [2.01, 13.26, 7.86], [4.03, 12.24, 8.64], [4.03, 9.6, 9.83], [2.01, 8.52, 10.6], [2.01, 14.08, 10.78], [4.03, 11.73, 10.96], [2.01, 10.65, 11.72], [2.01, 8.03, 13.02], [2.01, 14.86, 13.79], [0.0, 12.52, 13.93], [2.01, 10.18, 14.07], [0.0, 9.11, 14.85], [2.01, 14.38, 16.15], [0.0, 13.32, 16.92], [2.01, 10.98, 17.06], [4.03, 8.64, 17.2], [0.0, 15.47, 17.98], [0.07, 12.88, 19.3], [2.08, 11.81, 20.11], [0.0, 9.45, 20.23], [0.08, 15.0, 20.36], [2.13, 13.94, 21.18], [2.23, 11.32, 22.43], [0.08, 10.25, 23.23], [1.77, 7.9, 23.37], [2.38, 13.5, 23.62], [0.43, 12.41, 24.08], [2.6, 6.12, 43.45], [1.21, 4.26, 43.48], [0.89, 4.21, 41.63], [3.13, 4.31, 41.6], [1.19, 6.24, 41.61], [2.77, 6.1, 39.59], [1.17, 4.29, 39.62], [0.9, 4.16, 37.68], [3.14, 4.33, 37.68], [1.16, 6.25, 37.68], [2.79, 6.08, 35.72], [1.16, 4.3, 35.73], [0.9, 4.16, 33.77], [3.14, 4.33, 33.77], [1.16, 6.25, 33.77], [2.79, 6.08, 31.81], [1.16, 4.3, 31.81], [0.95, 4.17, 29.86], [3.19, 4.28, 29.86], [1.15, 6.25, 29.84], [3.02, 6.06, 27.74], [1.3, 4.18, 27.9], [1.15, 4.06, 26.0], [3.38, 4.3, 25.96], [1.16, 6.27, 26.1], [2.6, 2.17, 43.45], [1.21, 0.32, 43.48], [0.89, 0.26, 41.63], [3.13, 0.36, 41.6], [1.19, 2.29, 41.61], [2.77, 2.15, 39.59], [1.17, 0.35, 39.62], [0.9, 0.21, 37.68], [3.14, 0.38, 37.68], [1.16, 2.31, 37.68], [2.79, 2.13, 35.72], [1.16, 0.35, 35.73], [0.9, 0.21, 33.77], [3.14, 0.38, 33.77], [1.16, 2.31, 33.77], [2.79, 2.13, 31.81], [1.16, 0.35, 31.81], [0.89, 0.19, 29.89], [3.11, 0.35, 29.86], [1.17, 2.3, 29.9], [2.88, 2.07, 28.01], [1.07, 0.44, 27.94], [0.78, 0.23, 26.05], [3.04, 0.31, 26.13], [1.21, 2.23, 25.67], [2.6, 14.02, 43.45], [1.21, 12.16, 43.48], [0.89, 12.1, 41.63], [3.13, 12.2, 41.6], [1.19, 14.13, 41.61], [2.77, 13.99, 39.59], [1.17, 12.19, 39.62], [0.9, 12.05, 37.68], [3.14, 12.22, 37.68], [1.16, 14.15, 37.68], [2.79, 13.97, 35.72], [1.16, 12.19, 35.73], [0.9, 12.05, 33.77], [3.14, 12.22, 33.77], [1.16, 14.15, 33.77], [2.79, 13.97, 31.81], [1.16, 12.19, 31.81], [0.86, 12.07, 29.87], [3.08, 12.15, 29.88], [1.1, 14.14, 29.87], [2.71, 13.94, 27.77], [0.96, 12.13, 27.91], [0.67, 12.01, 26.0], [2.85, 12.19, 26.02], [1.06, 14.17, 26.0], [2.6, 10.07, 43.45], [1.21, 8.21, 43.48], [0.89, 8.16, 41.63], [3.13, 8.26, 41.6], [1.19, 10.18, 41.61], [2.77, 10.04, 39.59], [1.17, 8.24, 39.62], [0.9, 8.1, 37.68], [3.14, 8.27, 37.68], [1.16, 10.2, 37.68], [2.79, 10.03, 35.72], [1.16, 8.24, 35.73], [0.9, 8.1, 33.77], [3.14, 8.27, 33.77], [1.16, 10.2, 33.77], [2.79, 10.03, 31.81], [1.16, 8.24, 31.81], [0.94, 8.1, 29.88], [3.15, 8.26, 29.83], [1.14, 10.2, 29.89], [2.89, 10.03, 27.99], [1.17, 8.37, 27.92], [1.0, 8.11, 26.05], [3.23, 8.19, 26.04], [0.93, 10.22, 25.66]], "relaxed_positions_A": [[4.03, 3.28, 6.92], [2.01, 2.22, 7.47], [2.01, 7.69, 7.43], [4.03, 5.37, 7.86], [2.01, 4.35, 8.64], [2.01, 1.7, 9.83], [4.02, 0.62, 10.6], [4.03, 6.19, 10.78], [2.01, 3.83, 10.96], [0.0, 2.76, 11.72], [4.03, 0.14, 13.02], [0.0, 6.97, 13.79], [2.01, 4.63, 13.93], [4.03, 2.28, 14.07], [2.01, 1.22, 14.85], [4.03, 6.49, 16.15], [2.01, 5.43, 16.92], [0.0, 3.08, 17.06], [2.01, 0.74, 17.2], [2.01, 7.57, 17.98], [1.95, 4.96, 19.28], [3.96, 3.89, 20.06], [2.01, 1.55, 20.2], [1.93, 7.09, 20.34], [3.92, 6.04, 21.14], [3.85, 3.41, 22.39], [1.9, 2.35, 23.17], [0.18, 0.02, 23.29], [3.7, 5.57, 23.52], [1.63, 4.49, 24.09], [2.01, 11.18, 6.92], [4.02, 10.11, 7.47], [4.03, 15.58, 7.43], [2.01, 13.26, 7.86], [4.03, 12.24, 8.64], [4.03, 9.6, 9.83], [2.01, 8.52, 10.6], [2.01, 14.08, 10.78], [4.03, 11.73, 10.96], [2.01, 10.65, 11.72], [2.01, 8.03, 13.02], [2.01, 14.86, 13.79], [0.0, 12.52, 13.93], [2.01, 10.18, 14.07], [0.0, 9.11, 14.85], [2.01, 14.38, 16.15], [0.0, 13.32, 16.92], [2.01, 10.98, 17.06], [4.03, 8.64, 17.2], [0.0, 15.47, 17.98], [0.07, 12.85, 19.28], [2.09, 11.79, 20.07], [0.01, 9.44, 20.21], [0.08, 14.98, 20.34], [2.12, 13.93, 21.14], [2.21, 11.3, 22.4], [0.14, 10.25, 23.17], [1.81, 7.88, 23.34], [2.35, 13.48, 23.54], [0.39, 12.41, 24.03], [2.6, 6.12, 43.42], [1.21, 4.26, 43.45], [0.89, 4.21, 41.59], [3.13, 4.3, 41.57], [1.19, 6.23, 41.57], [2.78, 6.09, 39.56], [1.18, 4.29, 39.58], [0.91, 4.15, 37.64], [3.14, 4.32, 37.65], [1.16, 6.25, 37.65], [2.79, 6.07, 35.69], [1.17, 4.29, 35.69], [0.91, 4.15, 33.73], [3.14, 4.32, 33.73], [1.16, 6.25, 33.73], [2.79, 6.07, 31.77], [1.17, 4.29, 31.78], [0.96, 4.16, 29.82], [3.19, 4.27, 29.82], [1.16, 6.24, 29.78], [3.02, 6.05, 27.73], [1.31, 4.17, 27.85], [1.16, 4.07, 25.94], [3.39, 4.29, 25.9], [1.14, 6.26, 26.06], [2.6, 2.17, 43.42], [1.21, 0.31, 43.45], [0.89, 0.26, 41.59], [3.13, 0.36, 41.57], [1.19, 2.28, 41.57], [2.78, 2.14, 39.56], [1.18, 0.34, 39.58], [0.91, 0.21, 37.64], [3.14, 0.37, 37.65], [1.16, 2.3, 37.65], [2.79, 2.13, 35.69], [1.17, 0.35, 35.69], [0.91, 0.21, 33.73], [3.14, 0.37, 33.73], [1.16, 2.3, 33.73], [2.79, 2.13, 31.77], [1.17, 0.35, 31.78], [0.9, 0.19, 29.85], [3.11, 0.35, 29.83], [1.17, 2.29, 29.86], [2.9, 2.07, 27.95], [1.09, 0.44, 27.89], [0.8, 0.21, 26.01], [3.07, 0.29, 26.12], [1.23, 2.22, 25.59], [2.6, 14.01, 43.42], [1.21, 12.15, 43.45], [0.89, 12.1, 41.59], [3.13, 12.2, 41.57], [1.19, 14.13, 41.57], [2.78, 13.99, 39.56], [1.18, 12.19, 39.58], [0.91, 12.05, 37.64], [3.14, 12.22, 37.65], [1.16, 14.14, 37.65], [2.79, 13.97, 35.69], [1.17, 12.19, 35.69], [0.91, 12.05, 33.73], [3.14, 12.22, 33.73], [1.16, 14.14, 33.73], [2.79, 13.97, 31.77], [1.17, 12.19, 31.78], [0.86, 12.05, 29.83], [3.08, 12.14, 29.85], [1.1, 14.13, 29.82], [2.71, 13.93, 27.74], [0.94, 12.13, 27.86], [0.65, 12.01, 25.93], [2.83, 12.17, 25.98], [1.07, 14.16, 25.93], [2.6, 10.06, 43.42], [1.21, 8.21, 43.45], [0.89, 8.15, 41.59], [3.13, 8.25, 41.57], [1.19, 10.18, 41.57], [2.78, 10.04, 39.56], [1.18, 8.24, 39.58], [0.91, 8.1, 37.64], [3.14, 8.27, 37.65], [1.16, 10.2, 37.65], [2.79, 10.02, 35.69], [1.17, 8.24, 35.69], [0.91, 8.1, 33.73], [3.14, 8.27, 33.73], [1.16, 10.2, 33.73], [2.79, 10.02, 31.77], [1.17, 8.24, 31.78], [0.93, 8.1, 29.84], [3.15, 8.24, 29.8], [1.13, 10.19, 29.85], [2.9, 10.02, 27.92], [1.16, 8.37, 27.88], [0.98, 8.09, 26.02], [3.2, 8.18, 26.05], [0.89, 10.21, 25.58]], "largest_force_eV_per_A": 0.034}, "run_times": ["structure search with the learned potential PET-MAD and D3 (160 atoms): 528 s on 16 vCPUs (AMD EPYC).", "r²SCAN+rVV10 potentials and edges of a bulk crystal in our DFT code, 2 runs (5 atoms): 4 to 7 s each on 16 vCPUs (AMD EPYC).", "HSE06 band edges of a bulk crystal in our DFT code (5 atoms): 22 s on 16 vCPUs (AMD EPYC).", "HSE06 band edges of a bulk crystal in our DFT code (5 atoms): 10 s on 16 vCPUs (AMD EPYC).", "r²SCAN+rVV10 relaxation of a slab in our DFT code, 5 runs (60 to 160 atoms): 82 to 812 s each on 16 vCPUs (AMD EPYC, Intel Xeon).", "r²SCAN+rVV10 single point of a slab in our DFT code, 5 runs (60 to 160 atoms): 39 to 259 s each on 16 vCPUs (AMD EPYC)."]}